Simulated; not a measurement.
{"reaction": "GeH4 + CH3CH2OH → GeH3OCH2CH3 + H2", "what": "Protolysis in the gas: the CH3CH2O of CH3CH2OH takes the place of H on Ge, and that leaves with its H.", "about": "One reaction of two uncharged molecules in the gas. The first is a precursor for atomic layer or chemical vapour deposition, a fragment of one or the product of its earlier exchanges, and the other a co-reactant, etchant, by-product or radical that it may meet. Such reactions run where doses overlap, and are only analogues of those on a surface. The reaction was listed by rule, so the same pair may react faster in another way, and its molecules may never have been made. Each is taken as a monomer, though some, such as BH3 and many of Al's, dimerise. Formulas show which atoms are joined, and no multiple bonds.", "method": {"program": "PySCF 2.15.1, in Gaussian basis sets with density fitting. Elements beyond Kr have scalar-relativistic core potentials, and lighter ones no relativity.", "search": "The learned potential OrbMol-v2 searched each molecule's shapes, conformers and spins. It sought the path from random guesses with the bonds half made, and by drawing the free molecules together, and followed each saddle down on both sides. Isomers of one complex are taken to interconvert freely.", "structures": "The lowest few forms of each molecule and the lowest path's saddles were relaxed in ωB97X-D3(BJ), in def2-TZVP with def2-SVP on C and H. So were that path's intermediates, and the reactants' complex and the deepest one where the potential binds them by over 34 kJ/mol, in one whole spin. That functional also gave the harmonic vibrations (by finite differences), the dipoles, the Mayer bond orders and the Hirshfeld charges, whose free atoms are spherical, spin-restricted Hartree–Fock ones.", "energies": "Single points on those structures in def2-TZVPD, with no counterpoise correction. ωB97M-V is the main method, and each molecule has the spin that is lowest in it. Open shells are unrestricted, and so is a singlet saddle, pair's complex or molecule with a partly filled d shell, where ωB97X-D3(BJ) finds that lower. Those states were tested for stability only in that functional, from which the others start. The d⁰ molecules of Cr, Ru and Os were tested too, unless a doubt says otherwise, but are taken as open shells only where all four functionals prefer that by 8 kJ/mol or more, since exact exchange favours it. Other singlet molecules are restricted and untested. r²SCAN has no exact exchange, and usually puts barriers too low. Spin–orbit coupling is left out, but for the levels of free O, OH and halogen atoms, which are from separate first-order PBE0 runs in our DFT code.", "CCSD(T)": "On restricted Hartree–Fock orbitals with a frozen core, in def2-TZVPP, plus MP2's change on going to def2-QZVPP. It isn't extrapolated to a complete basis. Transition metals' outer s and p shells, and the d shells of Ga to Br and In to I, are correlated in these valence bases with no counterpoise correction, which overbinds their saddles and complexes (by up to 26 kJ/mol, or 39%, in a few tests in MP2).", "thermal_terms": "Ideal gases at 1 bar, of rigid rotors with unscaled harmonic vibrations, each in one conformer. The entropy of modes under about 100 cm⁻¹ is damped by Grimme's formula. All the methods share these terms.", "rates": "Transition-state theory from the free reactants over each saddle, with Eckart's tunnelling. That is in series with their meeting, as hard spheres 5 Å across, and with the products' parting, by detailed balance with such a meeting (or for a single product, with its falling apart at kT/h). They're forward rates, in the limit of high pressure, with any complex in a steady state. An error of 10 kJ/mol changes one eightfold at 300 °C. The shared entropies' error can be tenfold too, and isn't in the spread."}, "known_errors": ["Against measurements on small molecules, ωB97M-V missed three of our five marks. Its reaction enthalpies are off by 7 kJ/mol on average (8%) in 27 cases with no transition metal, which passed, and by 20 (24%) in 14 with one, which missed. Its 16 rates of abstraction are off threefold on average, which passed. Its 12 other rates are off twentyfold, and their changes between like cases by 106%, which missed. The worst are its only two of transition metals: Ti(NMe2)4 with NH3 is ten million times too slow, for no known reason, and Fe(CO)4 with H2, which changes spin, 20,000 times too fast. Its 20 activation energies are off by 7 kJ/mol (42%), which missed. In that order CCSD(T), which lacks that Ti case, is off by 6%, 16%, elevenfold, eightfold and 21%. Four more cases have no calculated rate. Nearly all the rates are of silanes and germanes, and none is of Mo, W, Ru, Rh or Ir, nor of an exchange between centres, a silylation, an addition to an oxo or a transfer of O.", "In 47 random cases with a rate, most of them small, a separate search from other random starts gave one over ten times higher in 1 (2%), by 300,000 times, and over ten times lower in 2.", "DFT refines only the potential's lowest saddle for a stage, unless that fails. "], "molecules": {"GeH4": {"spin": "singlet", "reacting_bonds": ["Ge–H 1.53 Å, order 0.96"], "charges_e": ["Ge +0.24"], "dipole_D": 0.0, "symmetry_number": 12}, "CH3CH2OH": {"spin": "singlet", "reacting_bonds": ["H–O 0.96 Å, order 0.98"], "dipole_D": 1.66, "symmetry_number": 1}, "GeH3OCH2CH3": {"spin": "singlet", "reacting_bonds": ["Ge–O 1.78 Å, order 0.99"], "charges_e": ["Ge +0.37"], "dipole_D": 1.14, "symmetry_number": 1}, "H2": {"spin": "singlet", "reacting_bonds": ["H–H 0.76 Å, order 1.00"], "dipole_D": 0.0, "symmetry_number": 2}}, "reaction_enthalpy_at_298_K_kJ_mol": {"ωB97M-V": -12.6, "PW6B95-D3(BJ)": -13.0, "PBE0-D3(BJ)": -7.4, "r²SCAN-D4": -17.1, "CCSD(T)": -14.9, "range": "9.7 kJ/mol, 75% of their mean size", "signs": "agree"}, "of_which_zero_point_kJ_mol": -15.7, "reaction_entropy_at_298_K_J_mol_K": -21.4, "ωB97M-V_reaction_free_energy_at_1_bar_kJ_mol": {"100 °C": -4.3, "200 °C": -2.1, "300 °C": -0.2, "400 °C": 1.6}, "paths": [{"whole_spin": "singlet", "tries": 216, "path": "The lowest found. A lower one may exist.", "stages": [{"saddle_between": "the reactants' complex and the products' complex, by descents in DFT", "imaginary_mode_cm-1": "1305i", "enthalpy_over_the_free_reactants_at_298_K_kJ_mol": {"ωB97M-V": 174.4, "PW6B95-D3(BJ)": 174.4, "PBE0-D3(BJ)": 165.2, "r²SCAN-D4": 158.4, "CCSD(T)": 181.3, "range": "22.9 kJ/mol, 13% of their mean size", "signs": "agree"}, "of_which_zero_point_kJ_mol": -6.2, "entropy_at_298_K_J_mol_K": -132.9, "parting": ["Ge–H 1.94 Å, order 0.48", "H–O 1.14 Å, order 0.51"], "forming": ["Ge–O 2.00 Å, order 0.52", "H–H 1.12 Å, order 0.43"], "other_bonds_between_the_two": ["Ge–H 2.04 Å, order 0.14"], "charge_on_the_first_reactants_atoms_e": -0.04, "structure_Å": "Ge 0.00 0.00 0.00; H 0.82 -0.15 -1.29; H 0.52 -0.78 1.22; H -0.98 -1.59 -0.49; H 0.09 1.51 0.39; C -4.18 0.86 0.68; H -4.64 -0.05 0.27; H -4.74 1.15 1.58; H -4.27 1.66 -0.07; C -2.72 0.62 1.03; H -2.26 1.53 1.44; H -2.62 -0.18 1.79; O -1.98 0.25 -0.14; H -1.81 -0.86 -0.35"}]}], "rates": {"°C": [100, 200, 300, 400], "log10_rate_constant_cm3_per_molecule_and_s": {"ωB97M-V": [-37.2, -32.2, -28.8, -26.4], "PW6B95-D3(BJ)": [-37.2, -32.2, -28.8, -26.4], "PBE0-D3(BJ)": [-35.9, -31.2, -28.0, -25.7], "r²SCAN-D4": [-35.0, -30.4, -27.4, -25.2], "CCSD(T)": [-38.2, -33.0, -29.5, -27.0], "range": [3.2, 2.6, 2.1, 1.8]}, "ωB97M-V_log10_chance_per_collision": [-27.9, -22.9, -19.6, -17.2], "ωB97M-V_limited_at_300_°C_by": "a saddle", "ωB97M-V_tunnelling_factor_at_the_highest_saddle": [3.9, 2.1, 1.6, 1.4]}, "run_times": ["search over shapes, conformers and spins, with the learned potential OrbMol-v2, 4 runs (2 to 12 atoms): 10 to 65 s each on 4 vCPUs (AMD EPYC, Intel Xeon).", "ωB97X-D3(BJ) relaxations and vibrations, and single points in four functionals, in PySCF, 4 runs (2 to 12 atoms): 8 to 253 s each on 4 vCPUs (AMD EPYC, Intel Xeon).", "search for a reaction's path, with the learned potential OrbMol-v2, 2 runs (14 atoms): 300 to 688 s each on 16 vCPUs (AMD EPYC).", "ωB97X-D3(BJ) saddle search and vibrations, and single points in four functionals, in PySCF (14 atoms): 692 s on 8 vCPUs (AMD EPYC).", "CCSD(T) in a triple-zeta basis, and MP2 in that and a quadruple-zeta one, in PySCF (14 atoms): 502 s on 16 vCPUs (AMD EPYC).", "CCSD(T) in a triple-zeta basis, and MP2 in that and a quadruple-zeta one, in PySCF, 3 runs (2 to 9 atoms): 4 to 73 s each on 4 vCPUs (AMD EPYC, Intel Xeon).", "CCSD(T) in a triple-zeta basis, and MP2 in that and a quadruple-zeta one, in PySCF (12 atoms): 474 s on 8 vCPUs (AMD EPYC)."]}